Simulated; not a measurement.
{"series": "Wet etching of SiH(SiH₃)₂–H by HF₂⁻", "what_changes": "the number of explicit waters", "about": "These values are gathered from the members' own records, and the series may have further members that aren't given here. A pair of members is compared in the methods that have both. The methods disagree on it if two put it in opposite orders, each by more than any stated margin, and it's otherwise too close to tell if one is within that margin. Signs are counted likewise. A percentage is null where the mean size is within the margin. Agreement between methods doesn't show that they're right.", "quantities": [{"quantity": "the free-energy barrier at 25 °C, in kJ/mol, as the largest rise from the separate reactants, their complex or an intermediate", "methods_and_checks": ["Each cluster is a free molecule, whose name gives the bond that breaks after a dash, or as atoms 1 and 2 of its SMILES, and one step's rate isn't a film's etch rate. The functionals' values are def2-TZVPD single points by PySCF 2.15.1, in SMD water unless another continuum is named, on B3LYP-D4's structures, which a learned potential proposed, and with B3LYP-D4's vibrations. Any CCSD(T) is Psi4 1.11's DLPNO, with MP2's correction to the basis limit and ωB97M-V's solvation. The separate reactants are the cluster alone, and the etchant with its waters, each at 1 mol/L but for water, which is pure. Every method's barrier is along the path whose top is the lowest found by ωB97M-V, though it may start from a minimum beside that path, and every method's highest free energy is on that same path, which needn't be the lowest by the other methods. These calculations missed their check against measurements. ωB97M-V's barriers are 13 kJ/mol (17%) off on average for molecules in water, and order 49 of 53 clearly different pairs rightly, but its differences are about as far off as the measured ones are large. Against films' etch rates it's 27 kJ/mol (30%) off for Si, Ge and their compounds, and 44 (54%) too low for metals' oxides. It orders only 24 of 35 clear pairs of films rightly, and wrongly makes nitride faster than silica in dilute HF, and Ge slower than Si in H₂O₂.", {"for": ["no further water molecules", "1 further water molecule"], "about": "The continuum alone hydrates a small ion too weakly, so with few waters the separate reactants lie too high, by tens of kJ/mol where there are none, and the levels above them are too low. The barrier can still be much higher, with so little water to carry a proton or hydrate the group that leaves."}], "members": [{"member": "no further water molecules", "note": "Associative.", "ωB97M-V": 75.1, "PBE0-D3(BJ)": 83.4, "r²SCAN-D4": 78.9, "LC-ωPBE-D3(BJ)": 91.0, "CCSD(T)": 79.4, "ωB97M-V in C-PCM": 77.4}, {"member": "1 further water molecule", "note": "Associative. Its record lists a doubt.", "ωB97M-V": 80.4, "PBE0-D3(BJ)": 83.3, "r²SCAN-D4": 73.2, "LC-ωPBE-D3(BJ)": 86.8, "CCSD(T)": 92.4, "ωB97M-V in C-PCM": 83.9}, {"member": "2 further water molecules", "note": "Associative.", "ωB97M-V": 86.2, "PBE0-D3(BJ)": 87.3, "r²SCAN-D4": 78.9, "LC-ωPBE-D3(BJ)": 93.3, "CCSD(T)": 99.7, "ωB97M-V in C-PCM": 86.4}, {"member": "3 further water molecules", "note": "Associative.", "ωB97M-V": 86.5, "PBE0-D3(BJ)": 83.7, "r²SCAN-D4": 73.8, "LC-ωPBE-D3(BJ)": 92.7, "CCSD(T)": 99.9, "ωB97M-V in C-PCM": 85.0}, {"member": "4 further water molecules", "note": "Associative.", "ωB97M-V": 87.2, "PBE0-D3(BJ)": 83.7, "r²SCAN-D4": 76.1, "LC-ωPBE-D3(BJ)": 92.5, "CCSD(T)": 103.7, "ωB97M-V in C-PCM": 83.5}, {"member": "6 further water molecules", "note": "Associative.", "ωB97M-V": 84.9, "PBE0-D3(BJ)": 83.0, "r²SCAN-D4": 85.4, "LC-ωPBE-D3(BJ)": 84.2, "ωB97M-V in C-PCM": 87.0}], "agreement": {"margin": 4.0, "all methods": {"on_each_member's_sign": {"agree": 6, "disagree": 0}, "on_each_pair's_order": {"agree": 0, "disagree": 6, "too_close_to_tell": 9}}, "PBE0-D3(BJ) against ωB97M-V": {"on_each_member's_sign": {"agree": 6, "disagree": 0}, "on_each_pair's_order": {"agree": 0, "disagree": 0, "too_close_to_tell": 15}, "mean_difference": 0.683, "mean_absolute_difference_as_percent_of_the_mean_size": 4.1, "mean_absolute_difference_in_changes_between_members_as_percent_of_their_mean_size": 98.8}, "r²SCAN-D4 against ωB97M-V": {"on_each_member's_sign": {"agree": 6, "disagree": 0}, "on_each_pair's_order": {"agree": 3, "disagree": 2, "too_close_to_tell": 10}, "mean_difference": -5.67, "mean_absolute_difference_as_percent_of_the_mean_size": 8.5, "mean_absolute_difference_in_changes_between_members_as_percent_of_their_mean_size": 146.6}, "LC-ωPBE-D3(BJ) against ωB97M-V": {"on_each_member's_sign": {"agree": 6, "disagree": 0}, "on_each_pair's_order": {"agree": 3, "disagree": 2, "too_close_to_tell": 10}, "mean_difference": 6.7, "mean_absolute_difference_as_percent_of_the_mean_size": 8.3, "mean_absolute_difference_in_changes_between_members_as_percent_of_their_mean_size": 110.6}, "ωB97M-V in C-PCM against ωB97M-V": {"on_each_member's_sign": {"agree": 6, "disagree": 0}, "on_each_pair's_order": {"agree": 5, "disagree": 0, "too_close_to_tell": 10}, "mean_difference": 0.483, "mean_absolute_difference_as_percent_of_the_mean_size": 2.7, "mean_absolute_difference_in_changes_between_members_as_percent_of_their_mean_size": 61.5}, "CCSD(T) against ωB97M-V": {"on_each_member's_sign": {"agree": 5, "disagree": 0}, "on_each_pair's_order": {"agree": 7, "disagree": 0, "too_close_to_tell": 3}, "mean_difference": 11.9, "mean_absolute_difference_as_percent_of_the_mean_size": 14.4, "mean_absolute_difference_in_changes_between_members_as_percent_of_their_mean_size": 85.5}}}, {"quantity": "the path's highest free energy above the separate reactants at 25 °C, in kJ/mol", "methods_and_checks": ["Each cluster is a free molecule, whose name gives the bond that breaks after a dash, or as atoms 1 and 2 of its SMILES, and one step's rate isn't a film's etch rate. The functionals' values are def2-TZVPD single points by PySCF 2.15.1, in SMD water unless another continuum is named, on B3LYP-D4's structures, which a learned potential proposed, and with B3LYP-D4's vibrations. Any CCSD(T) is Psi4 1.11's DLPNO, with MP2's correction to the basis limit and ωB97M-V's solvation. The separate reactants are the cluster alone, and the etchant with its waters, each at 1 mol/L but for water, which is pure. Every method's barrier is along the path whose top is the lowest found by ωB97M-V, though it may start from a minimum beside that path, and every method's highest free energy is on that same path, which needn't be the lowest by the other methods. These calculations missed their check against measurements. ωB97M-V's barriers are 13 kJ/mol (17%) off on average for molecules in water, and order 49 of 53 clearly different pairs rightly, but its differences are about as far off as the measured ones are large. Against films' etch rates it's 27 kJ/mol (30%) off for Si, Ge and their compounds, and 44 (54%) too low for metals' oxides. It orders only 24 of 35 clear pairs of films rightly, and wrongly makes nitride faster than silica in dilute HF, and Ge slower than Si in H₂O₂.", {"for": ["no further water molecules", "1 further water molecule"], "about": "The continuum alone hydrates a small ion too weakly, so with few waters the separate reactants lie too high, by tens of kJ/mol where there are none, and the levels above them are too low. The barrier can still be much higher, with so little water to carry a proton or hydrate the group that leaves."}], "members": [{"member": "no further water molecules", "ωB97M-V": 75.1, "PBE0-D3(BJ)": 83.4, "r²SCAN-D4": 78.9, "LC-ωPBE-D3(BJ)": 91.0, "CCSD(T)": 79.4, "ωB97M-V in C-PCM": 77.4}, {"member": "1 further water molecule", "ωB97M-V": 80.4, "PBE0-D3(BJ)": 83.3, "r²SCAN-D4": 73.2, "LC-ωPBE-D3(BJ)": 86.8, "CCSD(T)": 92.4, "ωB97M-V in C-PCM": 83.9}, {"member": "2 further water molecules", "ωB97M-V": 86.2, "PBE0-D3(BJ)": 87.3, "r²SCAN-D4": 78.9, "LC-ωPBE-D3(BJ)": 93.3, "CCSD(T)": 99.7, "ωB97M-V in C-PCM": 86.4}, {"member": "3 further water molecules", "ωB97M-V": 86.5, "PBE0-D3(BJ)": 83.7, "r²SCAN-D4": 73.8, "LC-ωPBE-D3(BJ)": 92.7, "CCSD(T)": 99.9, "ωB97M-V in C-PCM": 85.0}, {"member": "4 further water molecules", "ωB97M-V": 87.2, "PBE0-D3(BJ)": 83.7, "r²SCAN-D4": 76.1, "LC-ωPBE-D3(BJ)": 92.5, "CCSD(T)": 103.7, "ωB97M-V in C-PCM": 83.5}, {"member": "6 further water molecules", "ωB97M-V": 84.9, "PBE0-D3(BJ)": 83.0, "r²SCAN-D4": 85.4, "LC-ωPBE-D3(BJ)": 84.2, "ωB97M-V in C-PCM": 87.0}], "agreement": {"margin": 4.0, "all methods": {"on_each_member's_sign": {"agree": 6, "disagree": 0}, "on_each_pair's_order": {"agree": 0, "disagree": 6, "too_close_to_tell": 9}}, "PBE0-D3(BJ) against ωB97M-V": {"on_each_member's_sign": {"agree": 6, "disagree": 0}, "on_each_pair's_order": {"agree": 0, "disagree": 0, "too_close_to_tell": 15}, "mean_difference": 0.683, "mean_absolute_difference_as_percent_of_the_mean_size": 4.1, "mean_absolute_difference_in_changes_between_members_as_percent_of_their_mean_size": 98.8}, "r²SCAN-D4 against ωB97M-V": {"on_each_member's_sign": {"agree": 6, "disagree": 0}, "on_each_pair's_order": {"agree": 3, "disagree": 2, "too_close_to_tell": 10}, "mean_difference": -5.67, "mean_absolute_difference_as_percent_of_the_mean_size": 8.5, "mean_absolute_difference_in_changes_between_members_as_percent_of_their_mean_size": 146.6}, "LC-ωPBE-D3(BJ) against ωB97M-V": {"on_each_member's_sign": {"agree": 6, "disagree": 0}, "on_each_pair's_order": {"agree": 3, "disagree": 2, "too_close_to_tell": 10}, "mean_difference": 6.7, "mean_absolute_difference_as_percent_of_the_mean_size": 8.3, "mean_absolute_difference_in_changes_between_members_as_percent_of_their_mean_size": 110.6}, "ωB97M-V in C-PCM against ωB97M-V": {"on_each_member's_sign": {"agree": 6, "disagree": 0}, "on_each_pair's_order": {"agree": 5, "disagree": 0, "too_close_to_tell": 10}, "mean_difference": 0.483, "mean_absolute_difference_as_percent_of_the_mean_size": 2.7, "mean_absolute_difference_in_changes_between_members_as_percent_of_their_mean_size": 61.5}, "CCSD(T) against ωB97M-V": {"on_each_member's_sign": {"agree": 5, "disagree": 0}, "on_each_pair's_order": {"agree": 7, "disagree": 0, "too_close_to_tell": 3}, "mean_difference": 11.9, "mean_absolute_difference_as_percent_of_the_mean_size": 14.4, "mean_absolute_difference_in_changes_between_members_as_percent_of_their_mean_size": 85.5}}}]}